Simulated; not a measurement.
{"formula": "InHf3F15", "space_group": "R-3c", "property": "orbital make-up of the electronic states", "method": {"name": "r²SCAN, with Löwdin's projections of the states", "program": "our DFT code", "known_error": "In our tests on 61 crystals, our DFT code and VASP agreed within 0.05 eV on a centre and 1 point on a share nine times in ten, but another choice of orbitals often changes a share by 10 to 60% of itself, and typically moves a centre by 0.1 eV, or by 0.3 for an early metal's d and 0.7 for a metal's p."}, "notes": ["Our DFT code projects the states on free atoms' orbitals, made orthogonal by Löwdin's method, and our own script averages over energy, so counts and shares are approximate.", "A shell's centre is the mean energy of the middle 80% of its filled states, over all its element's atoms, and its marks are the means around their 10% and 90% points. Its count includes its share of the bonds, so a formally empty shell has one too.", "What a shell has below the lowest energy that is counted, as in the 2s bands of N, O and F, is left out, so its count can be short.", "Energies are from the valence-band top, and states are counted down to −12 eV, or −17 for In 5s. A shell may have gaps between its marks, so its centre is a mean and needn't be a level. Weight in a distant band can pull a mark far out, and the centre too.", "The shares of the highest filled and the lowest empty state are means over any states that are degenerate with them. Those within 0.3 eV can differ, since a flatter band nearby can outweigh that state.", "The rest of the states lies in shells that aren't named, such as most elements' outer s, or in no orbital, as between the atoms. Most metals' empty p shells aren't projected on, so their neighbours' counts and shares take in part of that weight.", "These states are calculated without spin–orbit coupling, which would split Hf 5d and In 5p.", "The remaining notes are on the crystal's structure and ground state.", "The gap of a halide in r²SCAN is typically 25 to 35% too narrow, by our tests."], "structure": {"cell": {"a": 12.065, "c": 11.078}, "sites": [["In", "6a", 0, 0, 0.25], ["Hf", "18e", 0.4302, 0, 0.25], ["F", "18e", 0.7125, 0, 0.25], ["F", "36f", 0.0505, 0.4746, 0.6239], ["F", "36f", 0.0764, 0.1594, 0.1382]], "relaxed_in": "r²SCAN", "starting_structure": "a guess, made by putting other elements into another crystal's structure, and relaxing or resizing it with learned potentials"}, "values": {"filled_shells": {"In 5s": {"electrons_per_atom": 0.4, "centre_eV": -4.45, "lower_mark_eV": -4.8, "upper_mark_eV": -2.7}, "In 5p": {"electrons_per_atom": 0.5, "centre_eV": -2.63, "lower_mark_eV": -3.8, "upper_mark_eV": -1.1}, "Hf 5d": {"electrons_per_atom": 1.4, "centre_eV": -3.25, "lower_mark_eV": -4.2, "upper_mark_eV": -1.7}, "F 2p": {"electrons_per_atom": 5.6, "centre_eV": -1.74, "lower_mark_eV": -3.8, "upper_mark_eV": -0.3}}, "shares_within_0.3_eV_of_the_valence_band_top_percent": {"F 2p": 99, "the rest": 1}, "shares_within_0.3_eV_of_the_conduction_band_bottom_percent": {"Hf 5d": 54, "In 5s": 27, "F 2p": 11, "the rest": 9}, "shares_of_the_highest_filled_state_percent": {"F 2p": 99, "the rest": 1}, "shares_of_the_lowest_empty_state_percent": {"In 5s": 50, "F 2p": 11, "Hf 5d": 11, "the rest": 28}}, "ground_state": {"method": "r²SCAN", "program": "our DFT code", "energy_above_hull_meV_per_atom": 0, "magnetic_order": "none"}, "run_times": {"this_property": ["Our DFT code, r²SCAN single point with density of states (38 atoms, 4×4×4 k-mesh, 8×8×8 k-mesh for the density of states): 55 s on 16 vCPUs (AMD EPYC)."]}}